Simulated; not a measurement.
{"material": "I4/mmm MoSi₂(110) on F-43m ZnSe(110)", "family": "metals on semiconductors and insulators", "design": {"substrate": "ZnSe", "film": "MoSi2", "fit": 1}, "method": "One abrupt interface between two stoichiometric slabs in vacuum, at 0 K, with the film strained to the substrate. Indices are on the axes of each space group's standard setting. Each crystal was relaxed beforehand in r²SCAN+rVV10 in VASP. The learned potential PET-MAD ranked its faces and endings, and with D3 chose the arrangement, and but for magnetic metals and some other magnets set the film's thinning and inner displacements and each slab's far face, which DFT holds as they are. r²SCAN+rVV10 in our DFT code (PAW, 480 eV, dipole correction) relaxed up to 6 Å on each side of the interface, and the same atoms of each slab alone, for up to three pairs of endings. The values are those of the pair with the highest work of separation less the cost of its two cuts, which is the potential's less what the bare slabs gain in DFT. Band edges are those of the unstrained bulk crystals in HSE06, plus any spin–orbit shift from r²SCAN in VASP, lined up by the atoms' potentials in each slab's middle, and followed to the interface along any field there.", "check_against_measurements": {"summary": "The barriers were compared with published measurements on 249 pairs, whatever face was measured and with a pair's two barriers related by its measured gap, and were 0.45 eV off for electrons and 0.53 for holes (root mean square), with the largest misses on wide gaps. Their differences between two substrates under one metal beat predicting none, though for electrons only narrowly without the gaps of over 5 eV, but those between two metals on one substrate didn't: they were 0.44 eV off against 0.38, though 70% of those measured at 0.2 eV or more had the right sign. The works were compared with those of 62 pairs, mostly from liquid drops on ceramics or glass and then raised by 28% (the median by which the solid metals' calculated surface energies exceed their liquids' measured surface tensions), and were 0.76 J/m² too high on average, most of all on nitrides, SiC and diamond, and their differences were worse than predicting none (1.04 against 0.54 J/m²). The dipole is unchecked. Where two metals' barriers were calculated to differ by 0.65 eV or more, the measured difference was typically a third of that, so a ranking of metals is the calculation's, and may not hold in real contacts. The 25 electron barriers that were calculated at 0.6 eV or less, with 1.5 eV or more for holes, were 0.5 eV too low on average. About a fifth of the library was added after this comparison: most of its magnets, ordered alloys and semimetals, every crystal of over 24 atoms, and those with Pr, Nd or a noble gas. Eleven electron barriers with those metals, seven of them Cr's, were then 0.77 eV off, or 0.43 without Cr on BN, which was 2.2 eV too low. Three more were stopped unfinished.", "properties": {"electron barrier": {"bar": "missed, with an error in a change of substrate of 0.63 eV, against a bar of 0.40 and 1.31 for predicting no change", "least_change_taken_as_resolved": "0.65 eV"}, "hole barrier": {"bar": "missed, with an error in a change of substrate of 0.80 eV, against a bar of 0.40 and 1.71 for predicting no change", "least_change_taken_as_resolved": "0.8 eV"}}, "failed": {"a barrier's change between two metals on one substrate": "an error of 0.44 eV, against a bar of 0.40 and 0.38 for predicting no change", "work of separation": "an error in a change of 1.04 J/m², against a bar of 0.45 and 0.54 for predicting no change"}}, "known_limit": "Against measurements of liquid metals on crystals with a gap, this method's works of separation did worse than predicting no change. They are those of ideal, clean faces, and can be many times the measured ones, above all on diamond, SiC and nitrides. Our DFT code often warns that a k-mesh, which is shifted off Γ, lacks the crystal's symmetry. For 107 bulk crystals with that warning, the HSE06 gaps were within 0.1 eV of VASP's. Its effect on the slabs is untested.", "warnings": ["Nothing tests how far the two crystals would react in time, or whether this interface could be grown. Other faces, endings or oxygen contents can give very different values."], "substrate": {"formula": "ZnSe", "space_group": "F-43m", "lattice_lengths_A": [5.645, 5.645, 5.645], "face": "(110)", "cells_in_the_ending": 1, "outer_planes_before_relaxing": "ZnSe, ZnSe at 2.0 Å", "on_the_relaxed_bare_face": "each element's outermost atom lies at a depth of 0.0 Å for Se and 0.6 Å for Zn", "hse06_gap_eV": 2.34, "r2scan_rvv10_gap_without_spin_orbit_coupling_eV": 1.87, "spin_orbit_coupling_included": true, "bare_ionisation_energy_eV": 6.18, "bare_electron_affinity_eV": 3.83}, "film": {"formula": "MoSi2", "space_group": "I4/mmm", "lattice_lengths_A": [3.198, 3.198, 7.817], "face": "(110)", "cells_in_the_ending": 1, "outer_planes_before_relaxing": "MoSi₂, MoSi₂ at 2.3 Å", "on_the_relaxed_bare_face": "each element's outermost atom lies at a depth of 0.0 Å for Si and 0.1 Å for Mo", "note": "The lattice lengths are the unstrained crystal's, and the bare levels the strained film's.", "bare_work_function_eV": 4.18}, "fit": "5 cells of MoSi₂(110) on 4 of ZnSe(110), with [3-31] along [1-10], in 90.1 Å² and 170 atoms; the film is strained by +2.0% and +0.0% in the plane and −0.1% along its normal", "values": {"electron_barrier_eV": 0.97, "hole_barrier_eV": 1.38, "work_of_separation_J_per_m2": 0.98, "shortest_distance_across_A": 2.49, "interface_dipole_eV": -0.62}, "standard_errors": {}, "definitions": {"electron_barrier_eV": "The substrate's conduction edge less the Fermi level.", "hole_barrier_eV": "The Fermi level less the substrate's valence edge.", "work_of_separation_J_per_m2": "The energy to part the interface into two relaxed slabs, with the film still strained.", "shortest_distance_across_A": "The shortest distance between an atom of the substrate and one of the film.", "interface_dipole_eV": "How far joining raises the film's levels against the substrate's, from where a common vacuum level puts them."}, "search": ["the learned potential PET-MAD, with D3's dispersion, relaxed 32 placings, and has a work of separation of 1.21 J/m² for this one", "ZnSe ends, before relaxing and in one cell of its face, in ZnSe, ZnSe at 2.0 Å", "MoSi₂ ends, before relaxing and in one cell of its face, in MoSi₂, MoSi₂ at 2.3 Å"], "other_endings": [], "bonding": "shortest distance across 2.49 Å (Si–Se, the film's atom first); contacts within 1.17 times their covalent radii and 0.7 Å of both atoms' shortest: Si–Se 1.1 per nm² at 2.49 Å, Si–Zn 5.5 per nm² at 2.49–2.67 Å, Mo–Se 4.4 per nm² at 2.67–2.82 Å, Mo–Zn 4.4 per nm² at 2.73–2.99 Å", "structure": {"cell_A": [[-7.983, 0.0, 0.0], [-3.991, -11.289, 0.0], [0.0, 0.0, 44.8]], "symbols": "Zn Se Zn Se Zn Se Zn Se Zn Se Zn Se Zn Se Zn Se Zn Se Zn Se Zn Se Zn Se Zn Se Zn Se Zn Se Zn Se Zn Se Zn Se Zn Se Zn Se Zn Se Zn Se Zn Se Zn Se Zn Se Zn Se Zn Se Zn Se Zn Se Zn Se Zn Se Zn Se Zn Se Zn Se Zn Se Zn Se Zn Se Zn Se Zn Se Zn Se Mo Si Si Mo Si Si Mo Si Si Mo Si Si Mo Si Si Mo Si Si Mo Si Si Mo Si Si Mo Si Si Mo Si Si Mo Si Si Mo Si Si Mo Si Si Mo Si Si Mo Si Si Mo Si Si Mo Si Si Mo Si Si Mo Si Si Mo Si Si Mo Si Si Mo Si Si Mo Si Si Mo Si Si Mo Si Si Mo Si Si Mo Si Si Mo Si Si Mo Si Si Mo Si Si", "substrate_atoms": 80, "positions_from_the_learned_potential_A": [[-5.99, -2.41, 7.24], [-3.99, -1.29, 6.6], [-7.98, -5.66, 8.67], [-5.99, -4.24, 8.77], [-5.99, -2.81, 10.77], [-7.98, -1.39, 10.73], [-7.98, -5.64, 12.74], [-5.99, -4.23, 12.74], [-5.99, -2.82, 14.74], [-7.98, -1.41, 14.74], [-7.98, -5.64, 16.73], [-5.99, -4.23, 16.73], [-5.99, -2.82, 18.73], [-7.98, -1.41, 18.73], [-7.97, -5.59, 20.68], [-5.99, -4.18, 20.75], [-6.06, -2.71, 22.72], [-8.11, -1.39, 22.86], [-7.52, -6.34, 24.73], [-6.05, -4.25, 24.58], [-2.0, -2.41, 7.24], [-7.99, -1.29, 6.6], [-3.99, -5.66, 8.67], [-2.0, -4.24, 8.77], [-1.99, -2.81, 10.77], [-3.99, -1.39, 10.73], [-3.99, -5.64, 12.74], [-2.0, -4.23, 12.74], [-2.0, -2.82, 14.74], [-3.99, -1.41, 14.74], [-3.99, -5.64, 16.73], [-2.0, -4.23, 16.73], [-2.0, -2.82, 18.73], [-3.99, -1.41, 18.73], [-3.99, -5.61, 20.69], [-1.99, -4.22, 20.72], [-2.03, -2.91, 22.77], [-3.97, -1.45, 22.75], [-3.99, -5.58, 24.67], [-1.69, -4.64, 24.59], [-5.99, -8.05, 7.24], [-3.99, -6.93, 6.6], [-3.99, -0.01, 8.67], [-5.99, -9.88, 8.77], [-5.99, -8.46, 10.77], [-7.98, -7.04, 10.73], [-3.99, 0.0, 12.74], [-5.99, -9.88, 12.74], [-5.99, -8.47, 14.74], [-7.98, -7.06, 14.74], [-3.99, 0.0, 16.73], [-5.99, -9.88, 16.73], [-5.99, -8.47, 18.73], [-7.98, -7.06, 18.73], [-3.99, -0.03, 20.74], [-5.96, -9.94, 20.67], [-5.91, -8.38, 22.48], [-7.97, -7.15, 22.54], [-3.86, -0.12, 24.79], [-6.12, -9.44, 24.63], [-9.98, -8.05, 7.24], [-7.99, -6.93, 6.6], [-7.98, -0.01, 8.67], [-9.98, -9.88, 8.77], [-9.98, -8.46, 10.77], [-3.99, -7.04, 10.73], [0.0, 0.0, 12.74], [-9.98, -9.88, 12.74], [-9.98, -8.47, 14.74], [-3.99, -7.06, 14.74], [0.0, 0.0, 16.73], [-9.98, -9.88, 16.73], [-9.98, -8.47, 18.73], [-3.99, -7.06, 18.73], [-7.98, -0.07, 20.76], [-9.99, -9.92, 20.72], [-9.99, -8.47, 22.68], [-3.94, -7.0, 22.7], [-4.25, -11.16, 24.8], [-10.01, -10.12, 24.47], [-4.49, -4.6, 38.11], [-5.84, -6.88, 38.2], [-3.14, -2.33, 38.2], [-6.49, -3.48, 35.94], [-3.84, -3.48, 35.97], [-5.15, -5.72, 35.98], [-4.5, -4.61, 33.72], [-5.84, -6.88, 33.72], [-3.16, -2.33, 33.72], [-6.49, -3.48, 31.48], [-3.84, -3.49, 31.48], [-5.15, -5.72, 31.48], [-4.49, -4.61, 29.24], [-5.84, -6.88, 29.23], [-3.13, -2.32, 29.23], [-6.48, -3.51, 27.05], [-3.83, -3.44, 27.07], [-5.12, -5.76, 27.04], [-4.49, -9.12, 38.11], [-1.85, -0.11, 38.2], [-3.14, -6.84, 38.2], [-6.49, -7.99, 35.94], [-3.84, -8.0, 35.97], [-5.15, -10.24, 35.98], [-4.5, -9.12, 33.72], [-1.84, -0.1, 33.72], [-3.16, -6.84, 33.72], [-6.5, -7.99, 31.47], [-3.84, -8.0, 31.49], [-5.15, -10.23, 31.49], [-4.49, -9.12, 29.25], [-1.85, -0.11, 29.25], [-3.16, -6.85, 29.22], [-6.51, -8.01, 26.96], [-3.82, -8.0, 26.98], [-5.15, -10.26, 27.1], [-8.48, -2.35, 38.11], [-1.85, -4.62, 38.2], [-7.13, -0.07, 38.2], [-2.5, -1.22, 35.94], [-7.83, -1.23, 35.97], [-9.15, -3.46, 35.98], [-8.49, -2.35, 33.72], [-1.84, -4.62, 33.72], [-7.15, -0.07, 33.72], [-2.51, -1.22, 31.48], [-7.83, -1.23, 31.48], [-9.15, -3.46, 31.48], [-8.47, -2.33, 29.25], [-1.84, -4.6, 29.18], [-7.16, -0.09, 29.22], [-2.52, -1.18, 27.08], [-7.81, -1.3, 26.95], [-9.15, -3.4, 26.75], [-8.48, -6.86, 38.11], [-9.84, -9.14, 38.2], [-7.13, -4.59, 38.2], [-2.5, -5.73, 35.94], [-7.83, -5.74, 35.97], [-9.15, -7.98, 35.98], [-8.49, -6.86, 33.72], [-9.83, -9.14, 33.72], [-7.15, -4.59, 33.72], [-2.5, -5.73, 31.47], [-7.84, -5.74, 31.48], [-9.15, -7.97, 31.49], [-8.5, -6.86, 29.23], [-9.83, -9.12, 29.22], [-7.14, -4.57, 29.24], [-2.52, -5.71, 27.0], [-7.85, -5.7, 27.11], [-9.16, -7.94, 26.95], [-4.49, -0.09, 38.11], [-5.84, -2.36, 38.2], [-7.13, -9.1, 38.2], [-10.48, -10.25, 35.94], [-7.83, -10.26, 35.97], [-5.15, -1.2, 35.98], [-4.5, -0.09, 33.72], [-5.84, -2.36, 33.72], [-7.15, -9.1, 33.72], [-10.48, -10.25, 31.48], [-7.84, -10.26, 31.49], [-5.16, -1.2, 31.49], [-4.51, -0.08, 29.25], [-5.83, -2.35, 29.24], [-7.14, -9.08, 29.22], [-10.49, -10.22, 27.03], [-7.86, -10.24, 27.1], [-5.14, -1.23, 27.0]], "relaxed_positions_A": [[-5.99, -2.41, 7.24], [-3.99, -1.29, 6.6], [-7.98, -5.66, 8.67], [-5.99, -4.24, 8.77], [-5.99, -2.81, 10.77], [-7.98, -1.39, 10.73], [-7.98, -5.64, 12.74], [-5.99, -4.23, 12.74], [-5.99, -2.82, 14.74], [-7.98, -1.41, 14.74], [-7.98, -5.64, 16.73], [-5.99, -4.23, 16.73], [-5.99, -2.82, 18.73], [-7.98, -1.41, 18.73], [-7.96, -5.6, 20.69], [-5.98, -4.19, 20.73], [-6.05, -2.72, 22.71], [-8.1, -1.4, 22.82], [-7.48, -6.3, 24.74], [-6.01, -4.24, 24.57], [-2.0, -2.41, 7.24], [-7.99, -1.29, 6.6], [-3.99, -5.66, 8.67], [-2.0, -4.24, 8.77], [-1.99, -2.81, 10.77], [-3.99, -1.39, 10.73], [-3.99, -5.64, 12.74], [-2.0, -4.23, 12.74], [-2.0, -2.82, 14.74], [-3.99, -1.41, 14.74], [-3.99, -5.64, 16.73], [-2.0, -4.23, 16.73], [-2.0, -2.82, 18.73], [-3.99, -1.41, 18.73], [-3.99, -5.62, 20.7], [-1.99, -4.24, 20.71], [-2.02, -2.92, 22.75], [-3.95, -1.47, 22.74], [-3.93, -5.52, 24.69], [-1.6, -4.59, 24.64], [-5.99, -8.05, 7.24], [-3.99, -6.93, 6.6], [-3.99, -0.01, 8.67], [-5.99, -9.88, 8.77], [-5.99, -8.46, 10.77], [-7.98, -7.04, 10.73], [-3.99, 0.0, 12.74], [-5.99, -9.88, 12.74], [-5.99, -8.47, 14.74], [-7.98, -7.06, 14.74], [-3.99, 0.0, 16.73], [-5.99, -9.88, 16.73], [-5.99, -8.47, 18.73], [-7.98, -7.06, 18.73], [-3.99, -0.03, 20.75], [-5.96, -9.94, 20.67], [-5.89, -8.39, 22.5], [-7.96, -7.15, 22.55], [-3.86, -0.17, 24.82], [-6.15, -9.49, 24.65], [-9.98, -8.05, 7.24], [-7.99, -6.93, 6.6], [-7.98, -0.01, 8.67], [-9.98, -9.88, 8.77], [-9.98, -8.46, 10.77], [-3.99, -7.04, 10.73], [0.0, 0.0, 12.74], [-9.98, -9.88, 12.74], [-9.98, -8.47, 14.74], [-3.99, -7.06, 14.74], [0.0, 0.0, 16.73], [-9.98, -9.88, 16.73], [-9.98, -8.47, 18.73], [-3.99, -7.06, 18.73], [-7.97, -0.06, 20.76], [-9.98, -9.92, 20.71], [-9.99, -8.49, 22.7], [-3.93, -7.0, 22.71], [-4.26, -11.2, 24.81], [-10.0, -10.15, 24.45], [-4.5, -4.59, 38.17], [-5.85, -6.87, 38.26], [-3.15, -2.32, 38.26], [-6.5, -3.46, 36.0], [-3.85, -3.47, 36.04], [-5.16, -5.71, 36.04], [-4.51, -4.59, 33.78], [-5.84, -6.87, 33.78], [-3.17, -2.32, 33.78], [-6.5, -3.47, 31.54], [-3.85, -3.47, 31.53], [-5.16, -5.71, 31.53], [-4.48, -4.6, 29.31], [-5.84, -6.87, 29.26], [-3.14, -2.31, 29.26], [-6.47, -3.5, 27.12], [-3.84, -3.44, 27.09], [-5.12, -5.72, 27.07], [-4.5, -9.11, 38.17], [-1.86, -0.1, 38.26], [-3.15, -6.83, 38.26], [-6.5, -7.98, 36.0], [-3.85, -7.99, 36.04], [-5.16, -10.23, 36.04], [-4.51, -9.11, 33.78], [-1.85, -0.09, 33.78], [-3.17, -6.83, 33.78], [-6.51, -7.98, 31.53], [-3.85, -7.99, 31.53], [-5.16, -10.23, 31.53], [-4.51, -9.1, 29.31], [-1.87, -0.11, 29.28], [-3.17, -6.84, 29.26], [-6.52, -7.99, 27.0], [-3.84, -8.0, 27.02], [-5.16, -10.23, 27.12], [-8.49, -2.34, 38.17], [-1.86, -4.61, 38.26], [-7.14, -0.06, 38.26], [-2.51, -1.21, 36.0], [-7.84, -1.22, 36.04], [-9.15, -3.45, 36.04], [-8.5, -2.34, 33.78], [-1.85, -4.61, 33.78], [-7.16, -0.06, 33.78], [-2.52, -1.2, 31.53], [-7.84, -1.22, 31.51], [-9.15, -3.46, 31.51], [-8.48, -2.33, 29.28], [-1.86, -4.59, 29.21], [-7.18, -0.08, 29.24], [-2.53, -1.16, 27.1], [-7.86, -1.31, 26.95], [-9.14, -3.39, 26.77], [-8.49, -6.85, 38.17], [-9.84, -9.13, 38.26], [-7.14, -4.58, 38.26], [-2.51, -5.72, 36.0], [-7.84, -5.73, 36.04], [-9.15, -7.97, 36.04], [-8.5, -6.85, 33.78], [-9.84, -9.12, 33.78], [-7.16, -4.57, 33.78], [-2.51, -5.72, 31.53], [-7.84, -5.73, 31.52], [-9.16, -7.97, 31.53], [-8.5, -6.85, 29.27], [-9.86, -9.12, 29.25], [-7.14, -4.56, 29.28], [-2.54, -5.69, 27.03], [-7.83, -5.7, 27.14], [-9.19, -7.93, 26.97], [-4.5, -0.08, 38.17], [-5.85, -2.35, 38.26], [-7.14, -9.09, 38.26], [-10.49, -10.24, 36.0], [-7.84, -10.25, 36.04], [-5.16, -1.19, 36.04], [-4.51, -0.08, 33.78], [-5.84, -2.35, 33.78], [-7.16, -9.09, 33.78], [-10.5, -10.24, 31.53], [-7.85, -10.25, 31.52], [-5.17, -1.19, 31.53], [-4.53, -0.07, 29.29], [-5.84, -2.34, 29.26], [-7.15, -9.07, 29.26], [-10.54, -10.22, 27.06], [-7.87, -10.23, 27.14], [-5.15, -1.21, 27.03]], "largest_force_eV_per_A": 0.059}, "run_times": ["structure search with the learned potential PET-MAD and D3 (170 atoms): 153 s on 16 vCPUs (Intel Xeon).", "r²SCAN+rVV10 potentials and edges of a bulk crystal in our DFT code (2 atoms): 5 s on 16 vCPUs (Intel Xeon).", "HSE06 band edges of a bulk crystal in our DFT code (2 atoms): 6 s on 16 vCPUs (AMD EPYC).", "r²SCAN+rVV10 relaxation of a slab in our DFT code, 3 runs (80 to 170 atoms): 67 to 406 s each on 16 vCPUs (AMD EPYC).", "r²SCAN+rVV10 single point of a slab in our DFT code (170 atoms): 211 s on 60 vCPUs (AMD EPYC).", "r²SCAN+rVV10 single point of a slab in our DFT code, 2 runs (80 to 90 atoms): 40 to 109 s each on 16 vCPUs (AMD EPYC)."]}